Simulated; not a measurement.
{"title": "Diffusion of H through β-Ta, as an interstitial", "series": ["H in elemental metals, between the sites", "Light impurities in β-Ta, between the sites"], "method": "Plane-wave PAW DFT in VASP 6.6.1, in a neutral periodic cell of the ideal crystal, of fixed size, with no spin–orbit coupling. The supercells have no spin, though PBEsol tested the guest's main structures for a moment. The learned potentials PET-OMat-S 1.0 and PET-MAD-S 1.6 proposed structures and shaped the optimiser's steps, and give none of the values. r²SCAN relaxed them with quicker settings: a coarse 2×2×2 k-mesh, a smearing of 0.2 eV, a cutoff of 400 eV, and softer PAW datasets, some with fewer semicore shells. Those also gave the guest's force constants, by central differences with the host held still. Its final energies are single points at 500 eV, with the recommended or harder datasets, on a 4×4×4 mesh in the coarse mesh's density (Harris's energy), extrapolated from a smearing of 0.1 eV to none. For those each structure was given any symmetry that it had within 0.1 Å, and stretched to those datasets' lattice, which was relaxed at 800 eV. r²SCAN+rVV10, PBEsol and RPBE gave single points at those structures on the coarse mesh, stretched to each one's own lattice (for r²SCAN+rVV10 only to first order, by the pressure), and take r²SCAN's correction for the mesh and its force constants. Each relaxed its own gases and elements.", "search": "Between them the potentials found 35 forms and tried 167 paths. r²SCAN's runs on those that could matter numbered 38 for single points, 8 for relaxations and 7 for searches for saddles. Each new saddle that converged was followed down to its ends. Twenty random cases were searched again, harder and from another seed but with the same potentials. They gave no path that was over 0.02 eV (1%) lower. The guest may push out a host atom that stays near, but the crystal has no other defect. In a real film, grain boundaries are often much faster than the lattice.", "definitions": "A migration barrier is the highest saddle of the lowest path found on which the guest can travel without end in those directions, over its lowest form. Directions are on the conventional cell's three axes. The diffusivity is a lone interstitial's, from harmonic transition-state theory for each hop found, summed over the crystal's network of them. It counts only the guest's own vibrations, and leaves out the host's, tunnelling, recrossing, expansion, melting and changes of phase. The theory fails where a barrier is under a few kT, and an error of 0.1 eV is 0.75 decades at 400 °C. The activation energy and D₀ are those of the tangent to ln D against 1/kT. The permeability is the interstitials' steady flux times a film's thickness, with 1 bar of each named gas on one side and no guest on the other. It assumes a dilute solution, surfaces in equilibrium with the gases, and that no compound of the guest forms, so under a reactive gas it's only a coefficient, to be scaled down to the guest's real activity. A relaxation volume is the defect's swelling of the crystal at a fixed shape: the rise in the cell's pressure times its volume, over the bulk modulus for an even scaling of the perfect crystal. A free crystal's can differ much where the crystal is anisotropic or its atoms shift under pressure, and a small one even in sign. The strain energy is roughly what the even swelling would release, and hasn't been taken off.", "known_errors": "The main method was set against measurements of hydrogen in metals: 7 activation energies were off by 22% on average (0.05 eV, at worst 0.19, and 5 too high), and their changes between hosts by 44%, with the right sign in 11 of the 12 large ones; 6 diffusivities were off by 0.3 decades on average (at worst 0.6, and 4 too high). That missed our marks for the activation energies. Any other quantity here is unchecked. In tests, a still finer mesh moved barriers by up to 0.04 eV (3%) in eight cases, harder datasets at 600 eV by up to 0.01 eV (1%) in six, and a self-consistent density by as much in five. The fine mesh's own correction can be 0.2 eV (about 10%), so the path that the coarse one chose may not be quite the lowest. The cell's size wasn't tested. Relaxation volumes come from the coarse mesh, and were up to 12% off for five interstitials, and probably about 20% for copper's vacancy, though one doubtful test gave 50%. A hop that seemed to lie well under the highest had only one single point, which can miss its top.", "host": {"name": "β-Ta", "structure": "σ type (the β phase)", "space_group": "P4_2/mnm (136)", "r²SCAN lattice constants, Å": [10.221, 10.221, 5.308], "r²SCAN bulk modulus, under a uniform stretch with no relaxation, GPa": 206, "supercell": "120 sites, about 14 Å or more from their images"}, "traps": "In r²SCAN, a vacancy binds this guest by 0.23 eV. Such traps lower the effective diffusivity, but not the steady permeation by interstitials.", "values": {"migration barrier along [0 0 1], eV": {"static": {"r²SCAN": 0.49, "r²SCAN+rVV10": 0.5, "PBEsol": 0.49, "RPBE": 0.45}, "with zero-point energies": {"r²SCAN": 0.47, "r²SCAN+rVV10": 0.48, "PBEsol": 0.47, "RPBE": 0.44}}, "migration barrier in all three dimensions, eV": {"static": {"r²SCAN": 0.52, "r²SCAN+rVV10": 0.53, "PBEsol": 0.55, "RPBE": 0.48}, "with zero-point energies": {"r²SCAN": 0.52, "r²SCAN+rVV10": 0.53, "PBEsol": 0.55, "RPBE": 0.48}}, "agreement": "r²SCAN, r²SCAN+rVV10, PBEsol and RPBE put the lowest static barrier from 0.45 to 0.50 eV, a spread of 10% of r²SCAN's value.", "diffusivity in the fastest direction": {"direction, in r²SCAN at 400 °C": "All lie within 0.2 decades.", "log₁₀ D, with D in m²/s": {"100 °C": {"r²SCAN": -12.7, "r²SCAN+rVV10": -12.8, "PBEsol": -12.6, "RPBE": -12.2}, "400 °C": {"r²SCAN": -9.7, "r²SCAN+rVV10": -9.8, "PBEsol": -9.7, "RPBE": -9.4}, "800 °C": {"r²SCAN": -8.4, "r²SCAN+rVV10": -8.5, "PBEsol": -8.4, "RPBE": -8.3}}, "activation energy at 400 °C, eV": {"r²SCAN": 0.48, "r²SCAN+rVV10": 0.48, "PBEsol": 0.47, "RPBE": 0.44}, "log₁₀ D₀ at 400 °C, with D₀ in m²/s": {"r²SCAN": -6.1, "r²SCAN+rVV10": -6.1, "PBEsol": -6.1, "RPBE": -6.2}}, "diffusivity in the slowest direction": {"direction, in r²SCAN at 400 °C": "All lie within 0.2 decades.", "log₁₀ D, with D in m²/s": {"100 °C": {"r²SCAN": -12.9, "r²SCAN+rVV10": -13.1, "PBEsol": -13.3, "RPBE": -12.5}, "400 °C": {"r²SCAN": -9.8, "r²SCAN+rVV10": -9.9, "PBEsol": -10.0, "RPBE": -9.6}, "800 °C": {"r²SCAN": -8.5, "r²SCAN+rVV10": -8.6, "PBEsol": -8.6, "RPBE": -8.4}}, "activation energy at 400 °C, eV": {"r²SCAN": 0.5, "r²SCAN+rVV10": 0.51, "PBEsol": 0.52, "RPBE": 0.46}, "log₁₀ D₀ at 400 °C, with D₀ in m²/s": {"r²SCAN": -6.1, "r²SCAN+rVV10": -6.1, "PBEsol": -6.1, "RPBE": -6.2}}, "r²SCAN's diffusivity of deuterium over that of H": {"100 °C": 0.82, "400 °C": 0.77, "800 °C": 0.73}, "log₁₀ of the permeability in the fastest direction, in atoms m⁻¹ s⁻¹": {"under H₂": {"100 °C": {"r²SCAN": 20.2, "r²SCAN+rVV10": 20.6, "PBEsol": 21.3, "RPBE": 17.8}, "400 °C": {"r²SCAN": 19.6, "r²SCAN+rVV10": 19.8, "PBEsol": 20.2, "RPBE": 18.2}, "800 °C": {"r²SCAN": 19.2, "r²SCAN+rVV10": 19.4, "PBEsol": 19.6, "RPBE": 18.4}}}}, "the lowest form, in r²SCAN": {"form": "The guest lies 1.89 Å from the nearest site, which is one of Ta.", "guest's nearest atoms' distances, Å": {"Ta": [1.94, 1.94, 1.96, 2.02]}, "guest's Bader charge, e": -0.71, "guest's Bader volume, Å³": 4.7, "quanta of the guest's vibrations, meV": [132, 157, 167], "relaxation volume, Å³": 2.1, "strain energy of the fixed cell, eV": 0.0, "atoms around the guest (x y z from it, Å)": "Ta -0.59 -1.62 -0.90; Ta 1.62 0.59 -0.90; Ta 0.51 -0.51 1.82; Ta -1.39 1.39 0.47; Ta -1.37 1.37 -2.20; Ta -2.18 -1.20 1.79; Ta 1.20 2.18 1.79; Ta 2.37 -2.37 0.46"}, "the highest saddle for travel along [0 0 1], in r²SCAN": {"on a hop in which": "the guest moves 1.49 Å", "form": "The guest lies 1.74 Å from the nearest site, which is one of Ta.", "guest's nearest atoms' distances, Å": {"Ta": [1.84, 1.85, 1.86]}, "guest's Bader charge, e": -0.68, "guest's Bader volume, Å³": 4.6, "quanta of the guest's vibrations across the path, meV": [195, 228], "relaxation volume, Å³": 2.9, "strain energy of the fixed cell, eV": 0.0, "atoms around the guest (x y z from it, Å)": "Ta 1.20 -0.48 -1.31; Ta 0.84 0.69 1.50; Ta -1.85 0.07 0.12; Ta 0.18 -2.14 1.43; Ta 0.42 2.27 -1.23; Ta -0.95 -2.49 -1.24; Ta -1.77 0.06 -2.57; Ta -1.17 2.66 1.44; Ta -1.75 0.08 2.76; Ta 2.81 -1.42 1.42"}, "the highest saddle for travel in all three dimensions, in r²SCAN": {"on a hop in which": "the guest moves 1.56 Å", "form": "The guest lies 1.7 Å from the nearest site, which is one of Ta.", "guest's nearest atoms' distances, Å": {"Ta": [1.8, 1.82, 1.82]}, "guest's Bader charge, e": -0.68, "guest's Bader volume, Å³": 4.5, "quanta of the guest's vibrations across the path, meV": [220, 238], "relaxation volume, Å³": 3.4, "strain energy of the fixed cell, eV": 0.0, "atoms around the guest (x y z from it, Å)": "Ta 0.38 1.40 -1.06; Ta 0.04 0.22 1.80; Ta -0.37 -1.46 -1.03; Ta 2.61 -0.60 0.38; Ta -2.56 0.83 0.39; Ta 0.72 -2.46 1.70; Ta -1.95 -1.77 1.70; Ta 2.58 -0.60 -2.28"}, "path": {"about": "These hops can be repeated without end, with any steps between forms that differ by under 0.35 Å, which are taken to have no barrier and aren't listed. Energies here are r²SCAN's with the quicker settings, which can be 0.1 eV or more off, over form A, which is the lowest. A form with no energy wasn't fully relaxed in DFT, and its shape may be a learned potential's.", "forms": {"A": {"energy, eV": 0.0, "form": "The guest lies 1.89 Å from the nearest site, which is one of Ta.", "guest's nearest atoms' distances, Å": {"Ta": [1.94, 1.94, 1.96, 2.02]}}, "B": {"energy, eV": 0.06, "form": "The guest lies 1.93 Å from the nearest site, which is one of Ta.", "guest's nearest atoms' distances, Å": {"Ta": [1.97, 1.97, 2.01, 2.01]}}, "C": {"energy, eV": null, "form": "The guest lies 1.85 Å from the nearest site, which is one of Ta.", "guest's nearest atoms' distances, Å": {"Ta": [1.93, 1.93, 1.94, 1.95]}}, "D": {"energy, eV": 0.13, "form": "The guest lies 1.87 Å from the nearest site, which is one of Ta.", "guest's nearest atoms' distances, Å": {"Ta": [1.92, 1.94, 1.94, 1.97]}}, "E": {"energy, eV": 0.16, "form": "The guest lies 1.88 Å from the nearest site, which is one of Ta.", "guest's nearest atoms' distances, Å": {"Ta": [1.95, 1.96, 1.96, 2.03, 2.47]}}, "F": {"energy, eV": 0.17, "form": "The guest lies 1.88 Å from the nearest site, which is one of Ta.", "guest's nearest atoms' distances, Å": {"Ta": [1.94, 1.95, 1.96, 2.08, 2.4]}}, "G": {"energy, eV": 0.12, "form": "The guest lies 1.87 Å from the nearest site, which is one of Ta.", "guest's nearest atoms' distances, Å": {"Ta": [1.92, 1.94, 1.94, 1.98]}}, "H": {"energy, eV": 0.19, "form": "The guest lies 1.91 Å from the nearest site, which is one of Ta.", "guest's nearest atoms' distances, Å": {"Ta": [1.95, 1.96, 1.97, 1.97]}}}, "hops": [{"from": "A", "to": "B", "top, eV": null, "note": "No saddle was shown to join these forms. The path is a learned potential's or a straight one, which DFT checked only by single points."}, {"from": "B", "to": "A", "top, eV": null, "note": "No saddle was shown to join these forms. The path is a learned potential's or a straight one, which DFT checked only by single points."}, {"from": "A", "to": "C", "in which": "the guest moves 1.19 Å", "top, eV": 0.32}, {"from": "C", "to": "D", "in which": "the guest moves 0.92 Å", "top, eV": 0.27}, {"from": "D", "to": "E", "in which": "the guest moves 1.46 Å", "top, eV": 0.48}, {"from": "E", "to": "F", "top, eV": null, "note": "No saddle was shown to join these forms. The path is a learned potential's or a straight one, which DFT checked only by single points."}, {"from": "F", "to": "G", "in which": "the guest moves 1.49 Å", "top, eV": 0.48}, {"from": "G", "to": "H", "in which": "the guest moves 1.07 Å", "top, eV": 0.29}, {"from": "H", "to": "G", "in which": "the guest moves 1.07 Å", "top, eV": 0.29}, {"from": "G", "to": "F", "in which": "the guest moves 1.49 Å", "top, eV": 0.48}, {"from": "F", "to": "E", "top, eV": null, "note": "No saddle was shown to join these forms. The path is a learned potential's or a straight one, which DFT checked only by single points."}, {"from": "E", "to": "D", "in which": "the guest moves 1.46 Å", "top, eV": 0.48}, {"from": "D", "to": "C", "in which": "the guest moves 0.92 Å", "top, eV": 0.27}, {"from": "C", "to": "A", "in which": "the guest moves 1.19 Å", "top, eV": 0.32}]}, "run_times": ["a perfect crystal, relaxed in r²SCAN in VASP, 3 runs (1 to 30 atoms): 60 to 4,807 s each on 32 vCPUs (AMD EPYC).", "a perfect crystal, relaxed in PBEsol in VASP, 2 runs (1 to 30 atoms): 65 to 2,966 s each on 32 vCPUs (AMD EPYC, Intel Xeon).", "a perfect crystal, relaxed in RPBE in VASP, 2 runs (1 to 30 atoms): 53 to 4,966 s each on 32 vCPUs (AMD EPYC, Intel Xeon).", "a perfect crystal, relaxed in r²SCAN+rVV10 in VASP, 2 runs (1 to 30 atoms): 73 to 3,848 s each on 32 vCPUs (AMD EPYC).", "a reference gas, relaxed in r²SCAN in VASP, with its vibrations (2 atoms): 197 s on 16 vCPUs (AMD EPYC).", "a reference gas, relaxed in PBEsol in VASP, with its vibrations (2 atoms): 195 s on 16 vCPUs (AMD EPYC).", "a reference gas, relaxed in RPBE in VASP, with its vibrations (2 atoms): 90 s on 16 vCPUs (AMD EPYC).", "a reference gas, relaxed in r²SCAN+rVV10 in VASP, with its vibrations (2 atoms): 550 s on 16 vCPUs (AMD EPYC).", "single points in r²SCAN and r²SCAN+rVV10 in VASP, with Bader charges by critic2, and r²SCAN's levels on the fine mesh, 10 runs (120 to 121 atoms): 6,393 to 15,718 s each on 32 vCPUs (AMD EPYC, Intel Xeon).", "a PBEsol single point in VASP, on the coarse mesh, 10 runs (120 to 121 atoms): 1,213 to 2,243 s each on 16 vCPUs (AMD EPYC, Intel Xeon).", "a RPBE single point in VASP, on the coarse mesh, 10 runs (120 to 121 atoms): 1,350 to 2,315 s each on 16 vCPUs (AMD EPYC, Intel Xeon).", "a search for forms and paths with the learned potential PET-OMat-S 1.0, which only proposes structures (121 atoms): 551 s on 8 vCPUs (AMD EPYC).", "a search for forms and paths with the learned potential PET-MAD-S 1.6, which only proposes structures (121 atoms): 1,031 s on 8 vCPUs (Intel Xeon).", "the choice of the next runs, with any further paths from the learned potential PET-OMat-S 1.0, 6 runs: 2 to 5 s each on 4 vCPUs (AMD EPYC, Intel Xeon).", "a r²SCAN single point in VASP, to screen a proposed structure, 38 runs (121 atoms): 1,036 to 3,654 s each on 16 vCPUs (AMD EPYC, Intel Xeon).", "a r²SCAN relaxation in VASP, with the guest's force constants, 8 runs (121 atoms): 2,943 to 5,671 s each on 32 vCPUs (AMD EPYC, Intel Xeon).", "a r²SCAN search for a saddle in VASP, with the guest's force constants and a descent to its ends, 7 runs (121 atoms): 5,186 to 16,294 s each on 32 vCPUs (AMD EPYC, Intel Xeon).", "PBEsol single points in VASP, with and without spin, 2 runs (121 atoms): 3,389 to 3,573 s each on 16 vCPUs (AMD EPYC)."]}